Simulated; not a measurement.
{"formula": "Ti2Mo3Si4", "space_group": "Pnma", "property": "plasma frequency and Fermi velocity", "method": {"name": "r²SCAN", "program": "The DFT code and BoltzTraP2 26.3.1", "known_error": "In our tests on 28 metals, its plasma frequencies missed the measured ones by 13% in the median and were mostly too high, most of all in the magnets Fe and FeSn, at 1.7 and 2.6 times the measured."}, "notes": ["BoltzTraP2 interpolated the bands from 3360 irreducible k-points. The sums over the Fermi surface are at 300 K, without spin–orbit coupling. The plasma frequency is Drude's, unscreened. All electrons are taken to have one mean free path λ, which isn't calculated. Correlations that make electrons heavier are left out."], "caution": "The crystal's structure or ground state is in some doubt; see the notes after the results.", "structure": {"cell": {"a": 6.398, "b": 12.401, "c": 6.629}, "sites": [["Ti", "8d", 0.0078, 0.0896, 0.1718], ["Mo", "4c", 0.1641, 0.25, 0.4883], ["Mo", "8d", 0.1716, 0.6235, 0.3357], ["Si", "4c", 0.0297, 0.25, 0.8882], ["Si", "4c", 0.2998, 0.25, 0.1466], ["Si", "8d", 0.1707, 0.0423, 0.5368]], "relaxed_in": "r²SCAN", "starting_structure": "a guess, made by putting other elements into another crystal's structure, and relaxing or resizing it with learned potentials"}, "values": {"plasma_frequency_eV": 2.27, "rms_fermi_velocity_1e5_m_per_s": 2.24, "resistivity_times_mean_free_path_1e-16_ohm_m2": 23.0, "lowest_plasma_frequency_eV": 1.84, "highest_plasma_frequency_eV": 2.75, "resistivity_times_mean_free_path_along_best_axis_1e-16_ohm_m2": 15.6, "resistivity_times_mean_free_path_along_worst_axis_1e-16_ohm_m2": 32.6}, "ground_state": {"method": "r²SCAN", "program": "dft", "energy_above_hull_meV_per_atom": 11, "magnetic_order": "none"}, "notes_on_the_results": {"notes": ["The plasma frequency is 2.75 eV along a, 2.12 along c and 1.84 along b, with a root mean square of 2.27. On their own k-mesh, these sums have 0.58 states per eV and atom at the Fermi level.", "The resistivity times λ is 15.6 × 10⁻¹⁶ Ω m² along a, 27.7 along c and 32.6 along b, with a harmonic mean of 23.0.", "The remaining notes are on the crystal's structure and ground state.", "Learned potentials relaxed some other structures of this formula and put them higher, and DFT didn't calculate them, so one may still be lower."]}, "run_times": {"this_property": ["r²SCAN single point with band energies, 18 runs (36 atoms, 90 k-points): from 42 s (bands at 36 k-points) to 3.5 min (bands at 560 k-points) on 16 vCPUs, summing to 40 min.", "BoltzTraP2, band interpolation and Boltzmann transport, 5 runs (36 atoms): from 3 s (17 bands, 198 irreducible k-points) to 15 s (18 bands, 1,276 irreducible k-points) on 4 vCPUs (AMD EPYC), summing to 32 s.", "BoltzTraP2, band interpolation and Boltzmann transport (36 atoms, 18 bands, 3,360 irreducible k-points): 43 s on 32 vCPUs (Intel Xeon).", "Together these used 11 vCPU-hours."]}}